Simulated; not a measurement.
{"formula": "Fr3Sb", "space_group": "P6_3/mmc", "property": "relaxed structure and formation energy", "method": {"name": "r²SCAN+rVV10", "program": "our DFT code", "known_error": "On compounds with a large volume per atom in our tests, it missed measured formation enthalpies by 0.06 eV per atom and volumes by 1.7% on average."}, "notes": ["A learned potential took the relaxation's first steps, and DFT finished it. No distortion of lower symmetry was looked for, except any that an order of spins or orbitals brings, so the crystal may be unstable against one.", "The values with spin–orbit coupling rest on a further run, with no atom moved. All the others leave it out. In our tests on six compounds, our DFT code and VASP differed by 0.01 eV per atom on average in the coupling's effect on the formation energy.", "The hull is built from a list of measured and predicted phases of these elements, in the same method. Most of those were relaxed by a learned potential and then loosely by DFT, which in a few left the potential's cell as it was.", "A label such as Fr1 counts that element's sites, in the structure's order.", "Nearly all the compounds of Fr from which the hull is built are copies of like elements' compounds, so a missing competing phase is likelier than usual.", "Francium has no stable isotope, so this crystal is radioactive."], "caution": "Some of these results are doubtful; see the notes after them.", "structure": {"cell": {"a": 6.667, "c": 11.856}, "sites": [["Fr", "2b", 0, 0, 0.25], ["Fr", "4f", "1/3", "2/3", 0.5824], ["Sb", "2c", "1/3", "2/3", 0.25]], "relaxed_in": "r²SCAN+rVV10", "before_relaxation": {"source": "a guess, made by putting other elements into another crystal's structure, with its cell estimated from like compounds, by learned potentials and a fit to DFT's volumes", "space_group": "P6_3/mmc", "cell": {"a": 6.801, "c": 12.049}, "sites": [["Fr", "2b", 0, 0, 0.25], ["Fr", "4f", "1/3", "2/3", 0.5844], ["Sb", "2c", "1/3", "2/3", 0.25]]}}, "values": {"formation_energy_eV_per_atom": -0.476, "energy_above_hull_meV_per_atom": 12, "band_gap_eV": 0.0, "states_at_fermi_level_per_eV_per_atom": null, "unenhanced_sommerfeld_coefficient_mJ_per_K2_per_mol_of_atoms": null, "density_g_per_cm3": 5.75, "volume_Å3_per_atom": 57.05, "magnetic_order": "none", "formation_energy_with_spin_orbit_eV_per_atom": -0.491, "band_gap_with_spin_orbit_eV": 0.0, "states_at_fermi_level_with_spin_orbit_per_eV_per_atom": null, "dimensions_of_bonding": 3, "is_polar": false, "nearest_neighbours_Å": {"Fr–Sb": 3.85}, "neighbours": {"Fr1": "3 Sb at 3.85 Å and 6 Fr at 4.33 Å", "Fr2": "4 Sb (1 at 3.94 and 3 at 4.33 Å) and 7 Fr (1 at 3.97, 3 at 4.32 and 3 at 4.33 Å)", "Sb": "11 Fr (3 at 3.85, 2 at 3.94 and 6 at 4.33 Å)"}, "lowest_mixture_of_other_formulas": [{"formula": "Fr27Sb10", "space_group": "C2/m", "share_of_atoms": 0.925, "formation_energy_eV_per_atom": -0.485, "structure_is_by_analogy": true}, {"formula": "Fr", "share_of_atoms": 0.075}], "energy_above_that_mixture_meV_per_atom": -28}, "notes_on_the_results": {"notes": ["The formation energy is relative to bcc Fr (a calculated form, as the solid has never been made) and rhombohedral Sb.", "The crystal lies 12 meV per atom above another structure of this formula, one built by analogy with a form of Cs₃Sb, in space group Fm-3m. That structure has a formation energy of −0.488 eV per atom and 50.2 Å³ per atom, and is listed with 4 atoms in its primitive cell. On its own mesh of k-points, that structure's gap is 0.6 eV in r²SCAN+rVV10 (a full calculation, which looks between those k-points, may find it up to 1 eV narrower, or closed).", "The relaxed crystal is itself among the listed phases, one built by analogy with a form of Rb₃Sb.", "No moments survive from a start with parallel spins.", "It has no gap, as the valence and conduction bands overlap, by at least 0.15 eV.", "With spin–orbit coupling it has no gap, as the valence and conduction bands overlap by at least 0.10 eV. Without it there is none, as they overlap by at least 0.15 eV. The two overlaps come from different k-points, so a change in them needn't all be the coupling's.", "Its bands, in r²SCAN+rVV10, touch or overlap only slightly, and that functional can close a real gap.", "No value is given for the states at the Fermi level or the Sommerfeld coefficient, since the states vary too steeply with energy there for an average to describe them."]}, "run_times": {"relaxation_and_ground_state": ["The learned potential PET-MAD, first guess at the structure, which DFT may not use (8 atoms): 12 s on 4 vCPUs (Intel Xeon).", "Our DFT code, r²SCAN+rVV10 single point, 3 runs (8 atoms): from 23 s (81 k-points, light settings) to 75 s (32 k-points, spin-polarised) on 4 vCPUs (Intel Xeon), summing to 2.5 min.", "Our DFT code, r²SCAN+rVV10 relaxation, 2 runs (8 atoms): 37 s (320 k-points, 2 steps) and 42 s (144 k-points, 6 steps) on 16 vCPUs.", "Our DFT code, r²SCAN+rVV10 single point with band energies, 2 runs (8 atoms, 144 k-points): 22 s (bands at 64 k-points) and 45 s (bands at 155 k-points) on 16 vCPUs (Intel Xeon).", "Our DFT code, r²SCAN+rVV10 single point with band energies (8 atoms, 144 k-points, bands at 18 k-points): 62 s on 4 vCPUs (Intel Xeon).", "Our DFT code, r²SCAN+rVV10 single point with density of states (8 atoms, 75 k-points, 600-point k-mesh for the density of states): 31 s on 16 vCPUs (Intel Xeon).", "Our DFT code, r²SCAN+rVV10+SOC single point with density of states (8 atoms, 75 k-points, 600-point k-mesh for the density of states): 3.4 min on 16 vCPUs (Intel Xeon).", "Our DFT code, r²SCAN+rVV10+SOC single point with band energies (8 atoms, 75 k-points, bands at 10 k-points): 86 s on 16 vCPUs (Intel Xeon).", "Together these used 2.3 vCPU-hours."]}}